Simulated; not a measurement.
{"material": "F-43m GaAs(100) on I4/mmm Ba₂HfS₄(001)", "family": "junctions of semiconductors and insulators", "design": {"substrate": "Ba2HfS4", "film": "GaAs", "fit": 1}, "method": "One abrupt interface between two stoichiometric slabs in vacuum, at 0 K, with the film strained to the substrate. Indices are on the axes of each space group's standard setting. Each crystal was relaxed beforehand in r²SCAN+rVV10 in VASP. The learned potential PET-MAD ranked its faces and endings, and with D3 chose the arrangement, and but for magnetic metals and some other magnets set the film's thinning and inner displacements and each slab's far face, which DFT holds as they are. r²SCAN+rVV10 in our DFT code (PAW, 480 eV, dipole correction) relaxed up to 6 Å on each side of the interface, and the same atoms of each slab alone, for up to three pairs of endings. The values are those of the pair with the highest work of separation less the cost of its two cuts, which is the potential's less what the bare slabs gain in DFT. Band edges are those of the unstrained bulk crystals in HSE06, plus any spin–orbit shift from r²SCAN in VASP, lined up by the atoms' potentials in each slab's middle, and followed to the interface along any field there.", "check_against_measurements": {"summary": "The valence offsets were compared with published measurements on 103 pairs, whatever face was measured, and the conduction offsets on 40, many of them derived from measured gaps. They were 0.91 and 0.93 eV off (root mean square). Half of the valence offsets were within 0.38 eV, but 19 missed by over 1 eV, and the worst by 3.9 eV. Sorted afterwards, those with a face that is said to be made neutral by a partly filled plane, or with a warning of a field, did no better than predicting no change, and those with a gap of over 6 eV were about 1.2 eV off. The work and the dipole are unchecked. About a fifth of the library was added after this comparison: most of its magnets, ordered alloys and semimetals, every crystal of over 24 atoms, and those with Pr, Nd or a noble gas.", "properties": {"valence offset": {"bar": "missed, with a mean error in a change of 0.92 eV, against a bar of 0.35 and 1.76 for predicting no change", "least_change_taken_as_resolved": "0.95 eV"}, "conduction offset": {"bar": "missed, with a mean error in a change of 0.70 eV, against a bar of 0.35 and 1.42 for predicting no change", "least_change_taken_as_resolved": "0.95 eV"}}}, "known_limit": "Our DFT code often warns that a k-mesh, which is shifted off Γ, lacks the crystal's symmetry. For 107 bulk crystals with that warning, the HSE06 gaps were within 0.1 eV of VASP's. Its effect on the slabs is untested.", "warnings": ["Nothing tests how far the two crystals would react in time, or whether this interface could be grown. Other faces, endings or oxygen contents can give very different values."], "caution": "Some of these results are doubtful; see the notes after them.", "substrate": {"formula": "Ba2HfS4", "space_group": "I4/mmm", "lattice_lengths_A": [4.922, 4.922, 15.737], "face": "(001)", "cells_in_the_ending": 1, "outer_planes_before_relaxing": "S, Ba at 0.3 Å, HfS₂ at 2.6 Å", "on_the_relaxed_bare_face": "each element's outermost atom lies at a depth of 0.0 Å for S, 0.4 Å for Ba and 2.5 Å for Hf", "hse06_gap_eV": 1.62, "r2scan_rvv10_gap_without_spin_orbit_coupling_eV": 1.15, "spin_orbit_coupling_included": true, "bare_ionisation_energy_eV": 4.9, "bare_electron_affinity_eV": 3.27}, "film": {"formula": "GaAs", "space_group": "F-43m", "lattice_lengths_A": [5.65, 5.65, 5.65], "face": "(100)", "cells_in_the_ending": 2, "outer_planes_before_relaxing": "Ga, As₂ at 1.4 Å, Ga₂ at 2.8 Å", "on_the_relaxed_bare_face": "each element's outermost atom lies at a depth of 0.0 Å for Ga and 0.2 Å for As", "note": "The lattice lengths are the unstrained crystal's, and the bare levels the strained film's.", "hse06_gap_eV": 1.31, "r2scan_rvv10_gap_without_spin_orbit_coupling_eV": 1.02, "spin_orbit_coupling_included": true, "bare_ionisation_energy_eV": 4.75, "bare_electron_affinity_eV": 3.44}, "fit": "8 cells of GaAs(100) on 5 of Ba₂HfS₄(001), with [001] along [2-10], in 121.1 Å² and 233 atoms; the film is strained by −2.6% and −2.6% in the plane and +2.4% along its normal", "values": {"valence_offset_eV": 2.06, "conduction_offset_eV": 1.74, "work_of_separation_J_per_m2": 0.55, "shortest_distance_across_A": 2.38, "interface_dipole_eV": 1.91, "alignment": "a broken gap (type III), with the lower conduction edge in Ba₂HfS₄ and the higher valence edge in GaAs"}, "standard_errors": {"valence_offset_eV": 0.2, "conduction_offset_eV": 0.2, "interface_dipole_eV": 0.2}, "definitions": {"valence_offset_eV": "The film's valence edge less the substrate's.", "conduction_offset_eV": "The film's conduction edge less the substrate's.", "work_of_separation_J_per_m2": "The energy to part the interface into two relaxed slabs, with the film still strained.", "shortest_distance_across_A": "The shortest distance between an atom of the substrate and one of the film.", "interface_dipole_eV": "How far joining raises the film's levels against the substrate's, from where a common vacuum level puts them.", "standard_errors": "Rough allowances for tied endings, a field in a slab, charge in r²SCAN's bands or a semimetal's gap on the k-mesh. They aren't statistical, and leave out the method's own error."}, "search": ["the learned potential PET-MAD, with D3's dispersion, relaxed 32 placings of 2 pairs of endings, and has a work of separation of 0.59 J/m² for this one", "Ba₂HfS₄ ends, before relaxing and in one cell of its face, in S, Ba at 0.3 Å, HfS₂ at 2.6 Å", "GaAs(100) is made neutral by a partly filled outer plane, and ends, before relaxing and in 2 cells of its face, in Ga, As₂ at 1.4 Å, Ga₂ at 2.8 Å"], "other_endings": ["in the same DFT with GaAs ending in As, Ga₂ at 1.4 Å, As₂ at 2.8 Å, which ranks 0.32 J/m² behind: valence offset +0.84 eV, conduction offset +0.52 eV, dipole +1.91 eV and work of separation 0.60 J/m², with a bare ionisation energy of 5.97 eV for GaAs and As–S nearest across (its joined cell's furthest atom, of As, moved 1.19 Å; less sure, for states deep in a bare slab's gap)"], "bonding": "shortest distance across 2.38 Å (Ga–S, the film's atom first); contacts within 1.17 times their covalent radii and 0.7 Å of both atoms' shortest: Ga–S 3.3 per nm² at 2.38–2.46 Å, As–Ba 6.6 per nm² at 3.37–3.86 Å", "structure": {"cell_A": [[4.922, 9.844, 0.0], [-9.844, 4.922, 0.0], [0.0, 0.0, 57.6]], "symbols": "S Ba Hf S S Ba S S Ba Hf S S Ba S S Ba Hf S S Ba S S Ba Hf S S Ba S S Ba Hf S S Ba S S Ba Hf S S Ba S S Ba Hf S S Ba S S Ba Hf S S Ba S S Ba Hf S S Ba S S Ba Hf S S Ba S S Ba Hf S S Ba S S Ba Hf S S Ba S S Ba Hf S S Ba S S Ba Hf S S Ba S S Ba Hf S S Ba S Ga As As Ga Ga As As Ga Ga As As Ga Ga As As Ga Ga As As Ga Ga As As Ga Ga As As Ga Ga As As Ga Ga As As Ga Ga As As Ga Ga As As Ga Ga As As Ga Ga As As Ga Ga As As Ga Ga As As Ga Ga As As Ga Ga As As Ga Ga As As Ga Ga As As Ga Ga As As Ga Ga As As Ga Ga As As Ga Ga As As Ga Ga As As Ga Ga As As Ga Ga As As Ga Ga As As Ga Ga As As Ga Ga As As Ga Ga As As Ga Ga As As Ga Ga As As Ga", "substrate_atoms": 105, "positions_from_the_learned_potential_A": [[-0.0, 9.84, 6.66], [-2.46, 7.38, 7.08], [0.0, 9.84, 9.18], [-2.46, 9.84, 9.22], [0.0, 7.38, 9.22], [-2.46, 7.38, 11.45], [-0.0, 9.84, 11.77], [-2.46, 7.38, 14.52], [-0.0, 9.84, 14.84], [-2.46, 7.38, 17.08], [-0.0, 7.38, 17.08], [-2.46, 9.84, 17.08], [-4.92, 4.92, 19.32], [-2.46, 7.38, 19.64], [-0.0, 9.84, 22.39], [-2.46, 7.38, 22.71], [-4.97, 4.89, 24.88], [-2.46, 4.93, 24.98], [-4.96, 7.33, 24.91], [-2.29, 7.3, 27.07], [-4.94, 4.71, 27.58], [-4.93, 4.92, 6.66], [-2.46, 12.3, 7.08], [-4.92, 4.92, 9.18], [-7.38, 4.92, 9.22], [-4.92, 2.46, 9.22], [-2.46, 12.31, 11.45], [-4.92, 4.92, 11.77], [-2.46, 12.31, 14.52], [-4.92, 4.92, 14.84], [-2.46, 12.31, 17.08], [-0.0, 12.31, 17.08], [-7.38, 4.92, 17.08], [-4.92, 9.84, 19.32], [-2.46, 12.31, 19.64], [-4.92, 4.92, 22.39], [-2.46, 12.31, 22.71], [-4.92, 9.8, 24.89], [-2.48, 9.83, 24.88], [-4.92, 12.31, 25.25], [-2.44, 11.86, 27.31], [-4.7, 9.36, 27.54], [-4.93, 9.84, 6.66], [-7.38, 7.38, 7.08], [-4.92, 9.84, 9.18], [-7.38, 9.84, 9.22], [-4.92, 7.38, 9.22], [-7.38, 7.38, 11.45], [-4.92, 9.84, 11.77], [-7.38, 7.38, 14.52], [-4.92, 9.84, 14.84], [-7.38, 7.38, 17.08], [-4.92, 7.38, 17.08], [2.46, 4.92, 17.08], [-9.84, 4.92, 19.32], [-7.38, 7.38, 19.64], [-4.92, 9.84, 22.39], [-7.38, 7.38, 22.71], [-0.0, 0.04, 24.89], [-7.41, 4.88, 25.12], [0.05, 2.51, 24.9], [-7.39, 7.39, 27.36], [-0.21, 0.5, 27.54], [4.92, 9.84, 6.66], [2.46, 7.38, 7.08], [-4.92, 14.76, 9.18], [2.46, 9.84, 9.22], [-4.92, 12.3, 9.22], [2.46, 7.38, 11.45], [4.92, 9.84, 11.77], [2.46, 7.38, 14.52], [4.92, 9.84, 14.84], [2.46, 7.38, 17.08], [-4.92, 12.31, 17.08], [2.46, 9.84, 17.08], [0.0, 4.92, 19.32], [2.46, 7.38, 19.64], [4.92, 9.84, 22.39], [2.46, 7.38, 22.71], [0.04, 4.95, 24.87], [-7.35, 9.88, 25.12], [0.05, 7.38, 24.87], [2.47, 7.87, 27.36], [-0.01, 5.09, 27.58], [-0.0, 4.92, 6.66], [-2.46, 2.46, 7.08], [0.0, 4.92, 9.18], [-2.46, 4.92, 9.22], [0.0, 2.46, 9.22], [-2.46, 2.46, 11.45], [-0.0, 4.92, 11.77], [-2.46, 2.46, 14.52], [-0.0, 4.92, 14.84], [-2.46, 2.46, 17.08], [-0.0, 2.46, 17.08], [-2.46, 4.92, 17.08], [0.0, 9.84, 19.32], [-2.46, 2.46, 19.64], [-0.0, 4.92, 22.39], [-2.46, 2.46, 22.71], [0.0, 9.84, 24.89], [2.48, 9.86, 24.89], [-0.04, 12.3, 24.86], [-2.62, 2.57, 27.06], [0.0, 9.85, 27.35], [-7.4, 7.37, 50.94], [-2.17, 9.12, 50.83], [-5.24, 8.1, 50.82], [-2.47, 11.06, 49.29], [-6.17, 9.84, 49.29], [-4.32, 10.46, 47.81], [-3.09, 6.75, 47.81], [-4.94, 12.3, 46.38], [-3.71, 8.6, 46.38], [-1.86, 9.22, 44.93], [-5.55, 7.99, 44.93], [-2.48, 11.06, 43.48], [-6.17, 9.83, 43.48], [-4.32, 10.45, 42.04], [-3.09, 6.76, 42.04], [-7.4, 7.37, 40.59], [-3.71, 8.6, 40.59], [-1.86, 9.22, 39.14], [-5.55, 7.99, 39.14], [-2.48, 11.06, 37.7], [-6.17, 9.83, 37.7], [-4.32, 10.45, 36.25], [-3.09, 6.76, 36.25], [-7.4, 7.37, 34.78], [-3.68, 8.62, 34.8], [-1.84, 9.23, 33.33], [-5.53, 8.01, 33.38], [-4.98, 6.19, 31.87], [-6.15, 9.89, 31.95], [-4.38, 10.93, 30.59], [-3.11, 6.63, 30.29], [-4.0, 8.81, 29.72], [-4.93, 12.3, 50.94], [-4.63, 4.19, 50.83], [-2.78, 13.02, 50.82], [-4.94, 6.14, 49.29], [-8.63, 4.92, 49.29], [-6.78, 5.53, 47.81], [-0.63, 11.67, 47.81], [-7.4, 7.37, 46.38], [-6.17, 3.68, 46.38], [-4.32, 4.3, 44.93], [-3.09, 12.91, 44.93], [-4.94, 6.14, 43.48], [-8.63, 4.91, 43.48], [-6.78, 5.53, 42.04], [-0.63, 11.68, 42.04], [-4.94, 12.3, 40.59], [-6.17, 3.68, 40.59], [-4.32, 4.3, 39.14], [-3.09, 12.91, 39.14], [-4.94, 6.14, 37.7], [-8.63, 4.91, 37.7], [-6.78, 5.53, 36.25], [-0.63, 11.68, 36.25], [-4.94, 12.3, 34.79], [-6.11, 3.71, 34.81], [-4.3, 4.3, 33.3], [-3.04, 12.93, 33.44], [-2.38, 11.16, 31.93], [-8.65, 4.85, 31.93], [-6.98, 5.86, 30.45], [-0.53, 11.55, 30.32], [-5.75, 4.01, 29.65], [-2.47, 4.91, 50.94], [2.75, 6.66, 50.83], [-0.32, 5.63, 50.82], [2.45, 8.6, 49.29], [-1.24, 7.38, 49.29], [0.6, 7.99, 47.81], [1.83, 4.29, 47.81], [-0.02, 9.83, 46.38], [1.21, 6.14, 46.38], [3.06, 6.76, 44.93], [-0.63, 5.53, 44.93], [2.45, 8.6, 43.48], [-1.25, 7.37, 43.48], [0.6, 7.99, 42.04], [1.83, 4.3, 42.04], [-2.48, 4.91, 40.59], [1.21, 6.14, 40.59], [3.06, 6.76, 39.14], [-0.63, 5.53, 39.14], [2.45, 8.6, 37.7], [-1.25, 7.37, 37.7], [0.6, 7.99, 36.25], [1.83, 4.3, 36.25], [-2.48, 4.91, 34.77], [1.15, 6.12, 34.81], [3.0, 6.74, 33.44], [-0.66, 5.52, 33.3], [0.02, 3.63, 31.88], [-1.31, 7.39, 31.82], [0.49, 8.11, 30.31], [-7.82, 8.89, 30.46], [0.8, 5.81, 29.64], [-0.01, 9.84, 50.94], [0.29, 1.73, 50.83], [2.15, 10.56, 50.82], [-0.01, 3.68, 49.29], [-3.71, 2.45, 49.29], [-1.86, 3.07, 47.81], [4.3, 9.21, 47.81], [-2.48, 4.91, 46.38], [-1.25, 1.22, 46.38], [0.6, 1.84, 44.93], [1.83, 10.45, 44.93], [-0.02, 3.68, 43.48], [-3.71, 2.45, 43.48], [-1.86, 3.07, 42.04], [4.29, 9.22, 42.04], [-0.02, 9.83, 40.59], [-1.25, 1.22, 40.59], [0.6, 1.84, 39.14], [1.83, 10.45, 39.14], [-0.02, 3.68, 37.7], [-3.71, 2.45, 37.7], [-1.86, 3.07, 36.25], [4.29, 9.22, 36.25], [-0.01, 9.83, 34.79], [-1.28, 1.21, 34.8], [0.57, 1.8, 33.38], [1.82, 10.43, 33.33], [2.34, 8.5, 31.92], [-3.65, 2.43, 31.82], [-1.85, 3.2, 30.3], [4.33, 8.74, 30.56], [-0.96, 1.03, 29.72]], "relaxed_positions_A": [[-0.0, 9.84, 6.66], [-2.46, 7.38, 7.08], [0.0, 9.84, 9.18], [-2.46, 9.84, 9.22], [0.0, 7.38, 9.22], [-2.46, 7.38, 11.45], [0.0, 9.84, 11.77], [-2.46, 7.38, 14.52], [0.0, 9.84, 14.84], [-2.46, 7.38, 17.08], [0.0, 7.38, 17.08], [-2.46, 9.84, 17.08], [-4.92, 4.92, 19.32], [-2.46, 7.38, 19.64], [0.0, 9.84, 22.39], [-2.46, 7.38, 22.71], [-4.96, 4.9, 24.91], [-2.46, 4.93, 24.96], [-4.96, 7.33, 24.89], [-2.31, 7.28, 27.1], [-4.91, 4.75, 27.56], [-4.93, 4.92, 6.66], [-2.46, 12.3, 7.08], [-4.92, 4.92, 9.18], [-7.38, 4.92, 9.22], [-4.92, 2.46, 9.22], [-2.46, 12.31, 11.45], [-4.92, 4.92, 11.77], [-2.46, 12.31, 14.52], [-4.92, 4.92, 14.84], [-2.46, 12.31, 17.08], [0.0, 12.31, 17.08], [-7.38, 4.92, 17.08], [-4.92, 9.84, 19.32], [-2.46, 12.31, 19.64], [-4.92, 4.92, 22.39], [-2.46, 12.31, 22.71], [-4.92, 9.8, 24.94], [-2.47, 9.83, 24.89], [-4.92, 12.31, 25.23], [-2.45, 11.92, 27.34], [-4.72, 9.39, 27.52], [-4.93, 9.84, 6.66], [-7.38, 7.38, 7.08], [-4.92, 9.84, 9.18], [-7.38, 9.84, 9.22], [-4.92, 7.38, 9.22], [-7.38, 7.38, 11.45], [-4.92, 9.84, 11.77], [-7.38, 7.38, 14.52], [-4.92, 9.84, 14.84], [-7.38, 7.38, 17.08], [-4.92, 7.38, 17.08], [2.46, 4.92, 17.08], [-9.84, 4.92, 19.32], [-7.38, 7.38, 19.64], [-4.92, 9.84, 22.39], [-7.38, 7.38, 22.71], [-0.0, 0.04, 24.93], [-7.41, 4.88, 25.1], [0.04, 2.51, 24.89], [-7.39, 7.38, 27.4], [-0.2, 0.46, 27.53], [4.92, 9.84, 6.66], [2.46, 7.38, 7.08], [-4.92, 14.76, 9.18], [2.46, 9.84, 9.22], [-4.92, 12.3, 9.22], [2.46, 7.38, 11.45], [4.92, 9.84, 11.77], [2.46, 7.38, 14.52], [4.92, 9.84, 14.84], [2.46, 7.38, 17.08], [-4.92, 12.31, 17.08], [2.46, 9.84, 17.08], [0.0, 4.92, 19.32], [2.46, 7.38, 19.64], [4.92, 9.84, 22.39], [2.46, 7.38, 22.71], [0.04, 4.94, 24.91], [-7.36, 9.88, 25.1], [0.03, 7.38, 24.86], [2.48, 7.79, 27.37], [-0.03, 5.07, 27.56], [-0.0, 4.92, 6.66], [-2.46, 2.46, 7.08], [0.0, 4.92, 9.18], [-2.46, 4.92, 9.22], [0.0, 2.46, 9.22], [-2.46, 2.46, 11.45], [0.0, 4.92, 11.77], [-2.46, 2.46, 14.52], [0.0, 4.92, 14.84], [-2.46, 2.46, 17.08], [0.0, 2.46, 17.08], [-2.46, 4.92, 17.08], [0.0, 9.84, 19.32], [-2.46, 2.46, 19.64], [0.0, 4.92, 22.39], [-2.46, 2.46, 22.71], [0.0, 9.84, 24.92], [2.48, 9.85, 24.89], [-0.03, 12.31, 24.85], [-2.6, 2.57, 27.09], [0.01, 9.85, 27.36], [-7.4, 7.38, 50.93], [-2.17, 9.12, 50.82], [-5.24, 8.1, 50.81], [-2.48, 11.06, 49.28], [-6.17, 9.84, 49.28], [-4.32, 10.46, 47.8], [-3.09, 6.75, 47.8], [-4.94, 12.3, 46.36], [-3.71, 8.6, 46.36], [-1.86, 9.22, 44.92], [-5.56, 7.99, 44.92], [-2.48, 11.07, 43.47], [-6.17, 9.84, 43.47], [-4.33, 10.45, 42.03], [-3.1, 6.76, 42.03], [-7.4, 7.37, 40.58], [-3.71, 8.6, 40.58], [-1.86, 9.22, 39.13], [-5.56, 7.99, 39.13], [-2.48, 11.07, 37.69], [-6.17, 9.84, 37.69], [-4.33, 10.45, 36.24], [-3.1, 6.76, 36.24], [-7.4, 7.37, 34.78], [-3.68, 8.62, 34.79], [-1.85, 9.23, 33.33], [-5.54, 8.03, 33.37], [-5.0, 6.19, 31.88], [-6.15, 9.91, 31.94], [-4.35, 10.91, 30.55], [-3.12, 6.6, 30.3], [-3.98, 8.77, 29.78], [-4.94, 12.3, 50.93], [-4.64, 4.19, 50.82], [-2.78, 13.02, 50.81], [-4.94, 6.14, 49.28], [-8.63, 4.92, 49.28], [-6.79, 5.53, 47.8], [-0.63, 11.67, 47.8], [-7.4, 7.37, 46.36], [-6.17, 3.68, 46.36], [-4.33, 4.3, 44.92], [-3.1, 12.91, 44.92], [-4.94, 6.14, 43.47], [-8.63, 4.91, 43.47], [-6.79, 5.53, 42.03], [-0.63, 11.68, 42.03], [-4.94, 12.3, 40.58], [-6.17, 3.68, 40.58], [-4.33, 4.3, 39.13], [-3.1, 12.91, 39.13], [-4.94, 6.14, 37.69], [-8.63, 4.91, 37.69], [-6.79, 5.53, 36.24], [-0.63, 11.68, 36.24], [-4.94, 12.3, 34.8], [-6.11, 3.71, 34.81], [-4.31, 4.31, 33.29], [-3.04, 12.92, 33.43], [-2.36, 11.16, 31.93], [-8.65, 4.84, 31.94], [-6.97, 5.8, 30.43], [-0.5, 11.54, 30.31], [-5.7, 3.99, 29.68], [-2.48, 4.91, 50.93], [2.75, 6.66, 50.82], [-0.32, 5.64, 50.81], [2.44, 8.6, 49.28], [-1.25, 7.38, 49.28], [0.6, 8.0, 47.8], [1.83, 4.29, 47.8], [-0.02, 9.84, 46.36], [1.21, 6.14, 46.36], [3.06, 6.76, 44.92], [-0.63, 5.53, 44.92], [2.44, 8.6, 43.47], [-1.25, 7.37, 43.47], [0.6, 7.99, 42.03], [1.83, 4.3, 42.03], [-2.48, 4.91, 40.58], [1.21, 6.14, 40.58], [3.06, 6.76, 39.13], [-0.63, 5.53, 39.13], [2.44, 8.6, 37.69], [-1.25, 7.37, 37.69], [0.6, 7.99, 36.24], [1.83, 4.3, 36.24], [-2.48, 4.91, 34.77], [1.15, 6.12, 34.81], [3.0, 6.75, 33.43], [-0.65, 5.52, 33.3], [0.04, 3.64, 31.88], [-1.33, 7.38, 31.84], [0.46, 8.12, 30.31], [-7.83, 8.95, 30.43], [0.75, 5.84, 29.68], [-0.02, 9.84, 50.93], [0.29, 1.73, 50.82], [2.14, 10.56, 50.81], [-0.02, 3.68, 49.28], [-3.71, 2.46, 49.28], [-1.86, 3.07, 47.8], [4.29, 9.21, 47.8], [-2.48, 4.91, 46.36], [-1.25, 1.22, 46.36], [0.6, 1.84, 44.92], [1.83, 10.45, 44.92], [-0.02, 3.68, 43.47], [-3.71, 2.45, 43.47], [-1.86, 3.07, 42.03], [4.29, 9.22, 42.03], [-0.02, 9.84, 40.58], [-1.25, 1.22, 40.58], [0.6, 1.84, 39.13], [1.83, 10.45, 39.13], [-0.02, 3.68, 37.69], [-3.71, 2.45, 37.69], [-1.86, 3.07, 36.24], [4.29, 9.22, 36.24], [-0.02, 9.84, 34.79], [-1.28, 1.21, 34.79], [0.58, 1.8, 33.36], [1.81, 10.44, 33.33], [2.32, 8.51, 31.93], [-3.63, 2.45, 31.84], [-1.84, 3.23, 30.3], [4.31, 8.76, 30.54], [-0.98, 1.07, 29.78]], "largest_force_eV_per_A": 0.035}, "notes_on_the_results": {"warnings": ["The slab of Ba₂HfS₄ carries a field, by which its levels are put 0.25 eV lower at the interface than in its middle. The values are less sure for that.", "GaAs's bare levels, and so the dipole, are those of its partly filled plane, and may be far from a real surface's. So may the line-up, where the crystals hardly bond.", "In r²SCAN's narrower gaps the two crystals' bands overlap, so charge that passes between them may make the offsets too small."]}, "run_times": ["structure search with the learned potential PET-MAD and D3 (233 atoms): 365 s on 16 vCPUs (AMD EPYC).", "r²SCAN+rVV10 potentials and edges of a bulk crystal in our DFT code, 2 runs (2 to 7 atoms): 9 to 10 s each on 16 vCPUs (AMD EPYC, Intel Xeon).", "HSE06 band edges of a bulk crystal in our DFT code, 2 runs (2 to 7 atoms): 9 to 11 s each on 16 vCPUs (AMD EPYC, Intel Xeon).", "r²SCAN+rVV10 relaxation of a slab in our DFT code, 5 runs (105 to 233 atoms): 159 to 2,036 s each on 16 vCPUs (AMD EPYC, Intel Xeon).", "r²SCAN+rVV10 single point of a slab in our DFT code, 5 runs (105 to 233 atoms): 40 to 293 s each on 16 vCPUs (AMD EPYC, Intel Xeon)."]}